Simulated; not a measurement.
{"formula": "CaLuAl3O7", "space_group": "P2_1", "property": "effective masses", "method": {"name": "r²SCAN without spin–orbit coupling or phonons, as the bare bands' conductivity masses, averaged over each edge's carriers at 300 K", "program": "The DFT code and BoltzTraP2 26.3.1", "known_error": "We have no test on bands as narrow as its holes', whose masses depend strongly on the functional, and whose real carriers often hop as small polarons, while in our tests the electrons' masses of 12 semiconductors were 8% off HSE06's."}, "notes": ["A carrier's mass is the harmonic mean over directions.", "The distance to the next band is the least at one k-point, among the states within 0.1 eV of the edge.", "r²SCAN puts lutetium's filled 4f level too high, so it may form the valence top here or mix into it, where a real crystal's doesn't.", "Values are capped at 50 mₑ. A heavier mass is only rough, and the interpolation's noise can make it far too light.", "Coordinates of k are in the reciprocal axes of the conventional cell.", "The remaining notes are on the crystal's structure and ground state.", "The gap in r²SCAN is typically 20 to 30% too narrow, by our tests."], "values": {"electron_mass_mₑ": 0.46, "electron_masses_by_direction_mₑ": {"at 2° from the normal to the bc plane": 0.51, "across that direction": 0.44}, "electron_density_of_states_mass_mₑ": 0.45, "effective_density_of_conduction_states_at_300_K_per_cm3": 7.7e+18, "conduction_bottom_at": "Γ", "distance_to_the_next_conduction_band_eV": 1.48, "hole_mass_mₑ": 8.3, "hole_masses_by_direction_mₑ": {"at 2° from a": 3.3, "along b": 25, "at 2° from the normal to the ab plane": "over 50"}, "hole_density_of_states_mass_mₑ": 9.4, "effective_density_of_valence_states_at_300_K_per_cm3": 7.3e+20, "valence_top_at": "zone-boundary point k = (0.5, 0, 0)", "distance_to_the_next_valence_band_eV": 0.0}, "structure": {"cell": {"a": 5.01, "b": 7.655, "c": 7.655, "beta": 91.04}, "sites": [["Ca", "2a", 0.0226, 0, 0.086], ["Lu", "2a", 0.0082, 0.3269, 0.4024], ["Al", "2a", 0.4534, 0.5156, 0.5985], ["Al", "2a", 0.461, 0.8052, 0.8865], ["Al", "2a", 0.4963, 0.1615, 0.742], ["O", "2a", 0.1957, 0.3003, 0.1316], ["O", "2a", 0.2017, 0.0132, 0.4082], ["O", "2a", 0.2754, 0.5747, 0.4058], ["O", "2a", 0.2901, 0.9954, 0.8191], ["O", "2a", 0.298, 0.3133, 0.6291], ["O", "2a", 0.3035, 0.6548, 0.7473], ["O", "2a", 0.3287, 0.7663, 0.091]], "relaxed_in": "r²SCAN", "starting_structure": "a guess, made by putting other elements into another crystal's structure, and relaxing or resizing it with learned potentials"}, "ground_state": {"method": "r²SCAN", "program": "dft", "energy_above_hull_meV_per_atom": 48, "magnetic_order": "none"}, "notes_on_the_results": {"notes": ["Holes, whose edge lies at the zone-boundary point k = (0.5, 0, 0): 3.33 mₑ at 2° from a, 25.1 along b and 50 at 2° from the normal to the ab plane, with a harmonic mean of 8.33. Their density-of-states mass, with all bands and valleys, is 9.44 mₑ. At the edge's own wavevector, the next band lies 0.09 eV lower. Among the states within 0.1 eV of the edge, that vertical distance falls to zero."]}, "run_times": {"this_property": ["r²SCAN single point with band energies, 5 runs (24 atoms, 45 k-points): from 21 s (bands at 63 k-points) to 61 s (bands at 320 k-points) on 16 vCPUs (Intel Xeon), summing to 3.6 min.", "BoltzTraP2, band interpolation and Boltzmann transport (24 atoms, 7 bands, 370 irreducible k-points): 5 s on 4 vCPUs (Intel Xeon).", "Together these used 59 vCPU-minutes."]}}